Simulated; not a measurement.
{"reaction": "WF6 + CH3CH2OH → W(CH3CH2O)F5 + HF", "what": "Protolysis in the gas: the CH3CH2O of CH3CH2OH takes the place of F on W, and that leaves with its H.", "about": "One reaction of two uncharged molecules in the gas. The first is a precursor for atomic layer or chemical vapour deposition, a fragment of one or the product of its earlier exchanges, and the other a co-reactant, etchant, by-product or radical that it may meet. Such reactions run where doses overlap, and are only analogues of those on a surface. The reaction was listed by rule, so the same pair may react faster in another way, and its molecules may never have been made. Each is taken as a monomer, though some, such as BH3 and many of Al's, dimerise. Formulas show which atoms are joined, and no multiple bonds.", "method": {"program": "PySCF 2.15.1, in Gaussian basis sets with density fitting. Elements beyond Kr have scalar-relativistic core potentials, and lighter ones no relativity.", "search": "The learned potential OrbMol-v2 searched each molecule's shapes, conformers and spins. It sought the path from random guesses with the bonds half made, and by drawing the free molecules together, and followed each saddle down on both sides. Isomers of one complex are taken to interconvert freely.", "structures": "The lowest few forms of each molecule and the lowest path's saddles were relaxed in ωB97X-D3(BJ), in def2-TZVP with def2-SVP on C and H. So were that path's intermediates, and the reactants' complex and the deepest one where the potential binds them by over 34 kJ/mol, in one whole spin. That functional also gave the harmonic vibrations (by finite differences), the dipoles, the Mayer bond orders and the Hirshfeld charges, whose free atoms are spherical, spin-restricted Hartree–Fock ones.", "energies": "Single points on those structures in def2-TZVPD, with no counterpoise correction. ωB97M-V is the main method, and each molecule has the spin that is lowest in it. Open shells are unrestricted, and so is a singlet saddle, pair's complex or molecule with a partly filled d shell, where ωB97X-D3(BJ) finds that lower. Those states were tested for stability only in that functional, from which the others start. The d⁰ molecules of Cr, Ru and Os were tested too, unless a doubt says otherwise, but are taken as open shells only where all four functionals prefer that by 8 kJ/mol or more, since exact exchange favours it. Other singlet molecules are restricted and untested. r²SCAN has no exact exchange, and usually puts barriers too low. Spin–orbit coupling is left out, but for the levels of free O, OH and halogen atoms, which are from separate first-order PBE0 runs in our DFT code.", "CCSD(T)": "On restricted Hartree–Fock orbitals with a frozen core, in def2-TZVPP, plus MP2's change on going to def2-QZVPP. It isn't extrapolated to a complete basis. Transition metals' outer s and p shells, and the d shells of Ga to Br and In to I, are correlated in these valence bases with no counterpoise correction, which overbinds their saddles and complexes (by up to 26 kJ/mol, or 39%, in a few tests in MP2).", "thermal_terms": "Ideal gases at 1 bar, of rigid rotors with unscaled harmonic vibrations, each in one conformer. The entropy of modes under about 100 cm⁻¹ is damped by Grimme's formula. All the methods share these terms.", "rates": "Transition-state theory from the free reactants over each saddle, with Eckart's tunnelling. That is in series with their meeting, as hard spheres 5 Å across, and with the products' parting, by detailed balance with such a meeting (or for a single product, with its falling apart at kT/h). They're forward rates, in the limit of high pressure, with any complex in a steady state. An error of 10 kJ/mol changes one eightfold at 300 °C. The shared entropies' error can be tenfold too, and isn't in the spread."}, "known_errors": ["Against measurements on small molecules, ωB97M-V missed three of our five marks. Its reaction enthalpies are off by 7 kJ/mol on average (8%) in 27 cases with no transition metal, which passed, and by 20 (24%) in 14 with one, which missed. Its 16 rates of abstraction are off threefold on average, which passed. Its 12 other rates are off twentyfold, and their changes between like cases by 106%, which missed. The worst are its only two of transition metals: Ti(NMe2)4 with NH3 is ten million times too slow, for no known reason, and Fe(CO)4 with H2, which changes spin, 20,000 times too fast. Its 20 activation energies are off by 7 kJ/mol (42%), which missed. In that order CCSD(T), which lacks that Ti case, is off by 6%, 16%, elevenfold, eightfold and 21%. Four more cases have no calculated rate. Nearly all the rates are of silanes and germanes, and none is of Mo, W, Ru, Rh or Ir, nor of an exchange between centres, a silylation, an addition to an oxo or a transfer of O.", "In 47 random cases with a rate, most of them small, a separate search from other random starts gave one over ten times higher in 1 (2%), by 300,000 times, and over ten times lower in 2.", "DFT refines only the potential's lowest saddle for a stage, unless that fails. "], "molecules": {"WF6": {"spin": "singlet", "reacting_bonds": ["W–F 1.84 Å, order 1.09"], "charges_e": ["W +0.99"], "dipole_D": 0.0, "symmetry_number": 24}, "CH3CH2OH": {"spin": "singlet", "reacting_bonds": ["H–O 0.96 Å, order 0.98"], "dipole_D": 1.66, "symmetry_number": 1}, "W(CH3CH2O)F5": {"spin": "singlet", "reacting_bonds": ["W–O 1.81 Å, order 1.32"], "charges_e": ["W +0.93"], "dipole_D": 4.98, "symmetry_number": 1}, "HF": {"spin": "singlet", "reacting_bonds": ["H–F 0.93 Å, order 0.97"], "dipole_D": 1.9, "symmetry_number": 1}}, "reaction_enthalpy_at_298_K_kJ_mol": {"ωB97M-V": -19.1, "PW6B95-D3(BJ)": -26.4, "PBE0-D3(BJ)": -24.5, "r²SCAN-D4": -17.5, "CCSD(T)": -32.5, "range": "15.0 kJ/mol, 62% of their mean size", "signs": "agree"}, "of_which_zero_point_kJ_mol": -6.1, "reaction_entropy_at_298_K_J_mol_K": 4.3, "ωB97M-V_reaction_free_energy_at_1_bar_kJ_mol": {"100 °C": -19.9, "200 °C": -19.3, "300 °C": -18.7, "400 °C": -18.1}, "paths": [{"whole_spin": "singlet", "tries": 176, "path": "The lowest found. A lower one may exist.", "stages": [{"saddle_between": "the reactants' complex and the products' complex, by descents on the potential, whose saddle is like this one", "imaginary_mode_cm-1": "359i", "enthalpy_over_the_free_reactants_at_298_K_kJ_mol": {"ωB97M-V": 50.0, "PW6B95-D3(BJ)": 48.3, "PBE0-D3(BJ)": 49.1, "r²SCAN-D4": 38.9, "CCSD(T)": 44.7, "range": "11.1 kJ/mol, 24% of their mean size", "signs": "agree"}, "of_which_zero_point_kJ_mol": -1.2, "entropy_at_298_K_J_mol_K": -161.8, "parting": ["W–F 2.23 Å, order 0.45", "H–O 1.27 Å, order 0.34"], "forming": ["W–O 1.99 Å, order 0.85", "H–F 1.08 Å, order 0.60"], "charge_on_the_first_reactants_atoms_e": -0.13, "structure_Å": "W 0.00 0.00 0.00; F 1.38 -0.03 1.27; F -0.51 1.73 0.37; F -0.78 -0.67 1.53; F -1.72 -0.36 -0.57; F -0.23 0.63 -2.13; F 0.50 -1.62 -0.70; C 2.66 2.71 0.09; H 3.65 3.12 0.33; H 2.07 2.65 1.01; H 2.15 3.41 -0.60; C 2.82 1.34 -0.55; H 3.43 1.39 -1.46; H 3.29 0.63 0.14; O 1.56 0.80 -0.96; H 0.79 0.92 -1.96"}]}], "rates": {"°C": [100, 200, 300, 400], "log10_rate_constant_cm3_per_molecule_and_s": {"ωB97M-V": [-21.9, -20.4, -19.4, -18.6], "PW6B95-D3(BJ)": [-21.7, -20.2, -19.2, -18.5], "PBE0-D3(BJ)": [-21.8, -20.3, -19.3, -18.6], "r²SCAN-D4": [-20.4, -19.2, -18.4, -17.8], "CCSD(T)": [-21.2, -19.8, -18.9, -18.2], "range": [1.5, 1.2, 1.0, 0.8]}, "ωB97M-V_log10_chance_per_collision": [-12.5, -11.0, -10.0, -9.3], "ωB97M-V_limited_at_300_°C_by": "a saddle", "ωB97M-V_tunnelling_factor_at_the_highest_saddle": [1.1, 1.1, 1.0, 1.0]}, "run_times": ["search over shapes, conformers and spins, with the learned potential OrbMol-v2, 4 runs (2 to 14 atoms): 12 to 58 s each on 4 vCPUs (AMD EPYC, Intel Xeon).", "ωB97X-D3(BJ) relaxations and vibrations, and single points in four functionals, in PySCF, 2 runs (7 to 14 atoms): 278 to 1,311 s each on 8 vCPUs (AMD EPYC).", "ωB97X-D3(BJ) relaxations and vibrations, and single points in four functionals, in PySCF, 2 runs (2 to 9 atoms): 10 to 112 s each on 4 vCPUs (AMD EPYC, Intel Xeon).", "search for a reaction's path, with the learned potential OrbMol-v2, 2 runs (16 atoms): 370 to 480 s each on 16 vCPUs (AMD EPYC).", "ωB97X-D3(BJ) saddle search and vibrations, and single points in four functionals, in PySCF (16 atoms): 971 s on 16 vCPUs (AMD EPYC).", "CCSD(T) in a triple-zeta basis, and MP2 in that and a quadruple-zeta one, in PySCF, 2 runs (14 to 16 atoms): 6,249 to 10,647 s each on 32 vCPUs (AMD EPYC).", "CCSD(T) in a triple-zeta basis, and MP2 in that and a quadruple-zeta one, in PySCF (7 atoms): 630 s on 16 vCPUs (AMD EPYC).", "CCSD(T) in a triple-zeta basis, and MP2 in that and a quadruple-zeta one, in PySCF, 2 runs (2 to 9 atoms): 4 to 73 s each on 4 vCPUs (AMD EPYC, Intel Xeon)."]}